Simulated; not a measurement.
{"formula": "TiNbAl6", "space_group": "P4/mmm", "property": "Bader charges", "method": {"name": "r²SCAN, with Bader's analysis of the density", "program": "our DFT code", "known_error": "In our tests on over 100 crystals, our DFT code's and VASP's mean charges of an element differed by 0.01 e in the median, and by about 0.3 e at most, in perchlorates, where our DFT code's match a calculation with all the electrons."}, "notes": ["Sites are numbered by element in the order of the structure's list, and are given only where an element's atoms differ by 0.05 e or more.", "A Bader charge is not an oxidation state: in a salt it's usually smaller, and in an alloy it also counts how the atoms share the space.", "Our own script averages the atoms' charges, and gives any maximum of the density on a bond between two like atoms of a non-metal or metalloid to those atoms.", "Electrons between the atoms, as in an electride, count as an atom's unless the density has a maximum there."], "structure": {"cell": {"a": 3.825, "c": 8.592}, "sites": [["Ti", "1a", 0, 0, 0], ["Nb", "1d", 0.5, 0.5, 0.5], ["Al", "1b", 0, 0, 0.5], ["Al", "1c", 0.5, 0.5, 0], ["Al", "4i", 0, 0.5, 0.2483]], "relaxed_in": "r²SCAN", "starting_structure": "a guess, made by putting other elements into another crystal's structure, and relaxing or resizing it with learned potentials"}, "values": {"mean_charges_e": {"Ti": 0.9, "Nb": -0.48, "Al": -0.07}, "charges_of_unlike_sites_e": {"Al1": 0.3, "Al2": -0.28, "Al3": -0.11}, "mean_basin_volumes_Å3": {"Ti": 12.1, "Nb": 20.5, "Al": 15.5}}, "ground_state": {"method": "r²SCAN", "program": "our DFT code", "energy_above_hull_meV_per_atom": 7, "magnetic_order": "none"}, "run_times": {"this_property": ["Our DFT code, r²SCAN single point with Bader charges (8 atoms, 648 k-points): 21 s on 4 vCPUs (AMD EPYC)."]}}